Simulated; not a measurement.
{"formula": "BaCmCl5", "space_group": "C2/c", "property": "Bader charges", "method": {"name": "r²SCAN+rVV10, with Bader's analysis of the density", "program": "our DFT code", "known_error": "In our tests on over 100 crystals, our DFT code's and VASP's mean charges of an element differed by 0.01 e in the median, and by about 0.3 e at most, in perchlorates, where our DFT code's match a calculation with all the electrons."}, "notes": ["A Bader charge is not an oxidation state: in a salt it's usually smaller, and in an alloy it also counts how the atoms share the space.", "Our own script averages the atoms' charges, and gives any maximum of the density on a bond between two like atoms of a non-metal or metalloid to those atoms.", "The values leave out spin–orbit coupling.", "The remaining notes are on the crystal's structure and ground state.", "Nearly all the compounds of Cm from which the hull is built are copies of like elements' compounds, so a missing competing phase is likelier than usual.", "The gap of a halide in r²SCAN+rVV10 is typically 25 to 35% too narrow, by our tests.", "With spin–orbit coupling a gap in r²SCAN+rVV10 is usually too narrow, so it needn't be nearer the real one than the gap without.", "r²SCAN+rVV10 can choose the wrong magnetic order, or give one to a crystal that really has none."], "caution": "The crystal's structure or ground state is in some doubt; see the notes after the results.", "structure": {"cell": {"a": 5.514, "b": 19.308, "c": 6.852, "beta": 92.94}, "sites": [["Ba", "4e", 0, 0.1727, 0.25], ["Cm", "4e", 0, 0.422, 0.25], ["Cl", "4e", 0, 0.8707, 0.25], ["Cl", "8f", 0.007, 0.3096, 0.9945], ["Cl", "8f", 0.2465, 0.4667, 0.5999]], "relaxed_in": "r²SCAN+rVV10", "starting_structure": "a guess, made by putting other elements into another crystal's structure, with its cell estimated from like compounds, by learned potentials and a fit to DFT's volumes"}, "values": {"mean_charges_e": {"Ba": 1.64, "Cm": 2.08, "Cl": -0.74}, "mean_basin_volumes_Å3": {"Ba": 26.0, "Cm": 18.3, "Cl": 27.6}}, "ground_state": {"method": "r²SCAN+rVV10", "program": "our DFT code", "energy_above_hull_meV_per_atom": 0, "magnetic_order": "ferromagnetic", "kind_of_order_is_decided_in_this_method": false}, "notes_on_the_results": {"notes": ["The remaining notes are on the crystal's structure and ground state.", "The magnetic order is undecided, since the lowest states are too close to rank with confidence.", "The gap depends on the order: in r²SCAN+rVV10 and on the same k-points, another state, with opposed spins and no net moment, has a gap that is 0.11 eV wider."]}, "run_times": {"this_property": ["Our DFT code, r²SCAN+rVV10 single point with Bader charges (14 atoms, 144 k-points, spin-polarised): 78 s on 16 vCPUs (Intel Xeon)."]}}